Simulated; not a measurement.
{"material": "Pm-3m ErMg(100) on P-43m Cu₃NbSe₄(100)", "family": "metals on semiconductors and insulators", "design": {"substrate": "Cu3NbSe4", "film": "ErMg", "fit": 1}, "method": "One abrupt interface between two stoichiometric slabs in vacuum, at 0 K, with the film strained to the substrate. Indices are on the axes of each space group's standard setting. Each crystal was relaxed beforehand in r²SCAN+rVV10 in VASP. The learned potential PET-MAD ranked its faces and endings, and with D3 chose the arrangement, and but for magnetic metals and some other magnets set the film's thinning and inner displacements and each slab's far face, which DFT holds as they are. r²SCAN+rVV10 in our DFT code (PAW, 480 eV, dipole correction) relaxed up to 6 Å on each side of the interface, and the same atoms of each slab alone, for up to three pairs of endings. The values are those of the pair with the highest work of separation less the cost of its two cuts, which is the potential's less what the bare slabs gain in DFT. Band edges are those of the unstrained bulk crystals in HSE06, plus any spin–orbit shift from r²SCAN in VASP, lined up by the atoms' potentials in each slab's middle, and followed to the interface along any field there.", "check_against_measurements": {"summary": "The barriers were compared with published measurements on 249 pairs, whatever face was measured and with a pair's two barriers related by its measured gap, and were 0.45 eV off for electrons and 0.53 for holes (root mean square), with the largest misses on wide gaps. Their differences between two substrates under one metal beat predicting none, though for electrons only narrowly without the gaps of over 5 eV, but those between two metals on one substrate didn't: they were 0.44 eV off against 0.38, though 70% of those measured at 0.2 eV or more had the right sign. The works were compared with those of 62 pairs, mostly from liquid drops on ceramics or glass and then raised by 28% (the median by which the solid metals' calculated surface energies exceed their liquids' measured surface tensions), and were 0.76 J/m² too high on average, most of all on nitrides, SiC and diamond, and their differences were worse than predicting none (1.04 against 0.54 J/m²). The dipole is unchecked. Where two metals' barriers were calculated to differ by 0.65 eV or more, the measured difference was typically a third of that, so a ranking of metals is the calculation's, and may not hold in real contacts. The 25 electron barriers that were calculated at 0.6 eV or less, with 1.5 eV or more for holes, were 0.5 eV too low on average. About a fifth of the library was added after this comparison: most of its magnets, ordered alloys and semimetals, every crystal of over 24 atoms, and those with Pr, Nd or a noble gas. Eleven electron barriers with those metals, seven of them Cr's, were then 0.77 eV off, or 0.43 without Cr on BN, which was 2.2 eV too low. Three more were stopped unfinished.", "properties": {"electron barrier": {"bar": "missed, with an error in a change of substrate of 0.63 eV, against a bar of 0.40 and 1.31 for predicting no change", "least_change_taken_as_resolved": "0.65 eV"}, "hole barrier": {"bar": "missed, with an error in a change of substrate of 0.80 eV, against a bar of 0.40 and 1.71 for predicting no change", "least_change_taken_as_resolved": "0.8 eV"}}, "failed": {"a barrier's change between two metals on one substrate": "an error of 0.44 eV, against a bar of 0.40 and 0.38 for predicting no change", "work of separation": "an error in a change of 1.04 J/m², against a bar of 0.45 and 0.54 for predicting no change"}}, "known_limit": "Against measurements of liquid metals on crystals with a gap, this method's works of separation did worse than predicting no change. They are those of ideal, clean faces, and can be many times the measured ones, above all on diamond, SiC and nitrides. Where our DFT code holds a lanthanide's 4f shell in the core, it uses pslibrary's PAW files with an added f projector. That projector was set by agreement with VASP, so a repeat in VASP isn't wholly independent.", "warnings": ["The 4f electrons of Er are held in the core, as for a trivalent atom, by pslibrary's PAW files with an added f projector that was set by agreement with VASP.", "Nothing tests how far the two crystals would react in time, or whether this interface could be grown. Other faces, endings or oxygen contents can give very different values."], "caution": "Some of these results are doubtful; see the notes after them.", "substrate": {"formula": "Cu3NbSe4", "space_group": "P-43m", "lattice_lengths_A": [5.622, 5.622, 5.622], "face": "(100)", "cells_in_the_ending": 2, "outer_planes_before_relaxing": "Cu, Se₄ at 1.4 Å, Cu₄Nb₂ at 2.8 Å", "on_the_relaxed_bare_face": "each element's outermost atom lies at a depth of 0.0 Å for Se, 0.6 Å for Cu and 1.5 Å for Nb", "hse06_gap_eV": 2.15, "r2scan_rvv10_gap_without_spin_orbit_coupling_eV": 1.51, "spin_orbit_coupling_included": true, "bare_ionisation_energy_eV": 6.15, "bare_electron_affinity_eV": 4.0}, "film": {"formula": "ErMg", "space_group": "Pm-3m", "lattice_lengths_A": [3.749, 3.749, 3.749], "face": "(100)", "cells_in_the_ending": 1, "outer_planes_before_relaxing": "Er, Mg at 1.9 Å", "on_the_relaxed_bare_face": "each element's outermost atom lies at a depth of 0.0 Å for Er and 1.8 Å for Mg", "note": "The lattice lengths are the unstrained crystal's, and the bare levels the strained film's.", "bare_work_function_eV": 3.09}, "fit": "9 cells of ErMg(100) on 4 of Cu₃NbSe₄(100), with [001] along [001], in 126.4 Å² and 200 atoms; the film is strained by +0.0% and +0.0% in the plane and +0.1% along its normal", "values": {"electron_barrier_eV": 0.89, "hole_barrier_eV": 1.26, "work_of_separation_J_per_m2": 2.17, "shortest_distance_across_A": 2.6, "interface_dipole_eV": -1.79}, "standard_errors": {}, "definitions": {"electron_barrier_eV": "The substrate's conduction edge less the Fermi level.", "hole_barrier_eV": "The Fermi level less the substrate's valence edge.", "work_of_separation_J_per_m2": "The energy to part the interface into two relaxed slabs, with the film still strained.", "shortest_distance_across_A": "The shortest distance between an atom of the substrate and one of the film.", "interface_dipole_eV": "How far joining raises the film's levels against the substrate's, from where a common vacuum level puts them."}, "search": ["the learned potential PET-MAD, with D3's dispersion, relaxed 32 placings of 2 pairs of endings, and has a work of separation of 2.34 J/m² for this one", "Cu₃NbSe₄(100) is made neutral by a partly filled outer plane, and ends, before relaxing and in 2 cells of its face, in Cu, Se₄ at 1.4 Å, Cu₄Nb₂ at 2.8 Å", "ErMg ends, before relaxing and in one cell of its face, in Er, Mg at 1.9 Å", "the potential has no spin, and was given Y in place of Er"], "other_endings": ["in the same DFT with ErMg ending in Mg, Er at 1.9 Å, which ranks 1.30 J/m² behind: electron barrier 0.41 eV, hole barrier 1.74 eV, dipole −0.84 eV and work of separation 0.89 J/m², with a bare work function of 3.57 eV for ErMg and Mg–Cu nearest across (its joined cell's furthest atom, of Cu, moved 3.34 Å; less sure, for a rearranged joined cell and a rearranged bare slab)"], "bonding": "shortest distance across 2.60 Å (Mg–Se, the film's atom first); contacts within 1.17 times their covalent radii and 0.7 Å of both atoms' shortest: Mg–Se 0.8 per nm² at 2.60 Å, Er–Cu 10.3 per nm² at 2.66–3.46 Å, Er–Se 17.4 per nm² at 2.71–3.26 Å, Mg–Cu 1.6 per nm² at 2.74–2.76 Å, Er–Nb 0.8 per nm² at 3.47 Å", "structure": {"cell_A": [[0.0, 11.245, 0.0], [-11.245, 0.0, 0.0], [0.0, 0.0, 50.4]], "symbols": "Cu Se Se Se Se Cu Cu Nb Cu Cu Nb Se Se Se Se Cu Cu Se Se Se Se Cu Cu Nb Cu Cu Nb Se Se Se Se Cu Cu Se Se Se Se Cu Cu Nb Cu Cu Nb Se Se Se Se Cu Cu Se Se Se Se Cu Cu Nb Cu Cu Nb Se Se Se Se Cu Cu Se Se Se Se Cu Cu Nb Cu Cu Nb Se Se Se Se Cu Cu Se Se Se Se Cu Cu Nb Cu Cu Nb Se Se Se Se Cu Cu Se Se Se Se Cu Cu Nb Cu Cu Nb Se Se Se Se Cu Cu Se Se Se Se Cu Cu Nb Cu Cu Nb Se Se Se Se Cu Mg Er Mg Er Mg Er Mg Er Mg Er Mg Er Mg Er Mg Er Mg Er Mg Er Mg Er Mg Er Mg Er Mg Er Mg Er Mg Er Mg Er Mg Er Mg Er Mg Er Mg Er Mg Er Mg Er Mg Er Mg Er Mg Er Mg Er Mg Er Mg Er Mg Er Mg Er Mg Er Mg Er Mg Er Mg Er Mg Er", "substrate_atoms": 128, "positions_from_the_learned_potential_A": [[-8.44, 2.81, 7.11], [-1.38, 9.87, 8.25], [-4.25, 7.0, 8.25], [-1.38, 4.24, 8.23], [-9.86, 7.0, 8.23], [-11.23, 8.38, 9.65], [-8.48, 5.63, 9.65], [-8.44, 2.81, 9.7], [-0.01, 2.86, 9.65], [-2.77, 5.61, 9.65], [-8.43, 8.43, 9.56], [-9.85, 4.22, 11.09], [-1.4, 7.01, 11.08], [-4.22, 4.21, 11.02], [-1.41, 1.41, 11.02], [-8.43, 2.81, 12.44], [-8.43, 8.43, 12.44], [-1.4, 9.85, 13.84], [-4.23, 7.02, 13.84], [-1.4, 4.23, 13.84], [-9.85, 7.02, 13.84], [0.0, 8.43, 15.25], [-8.43, 5.62, 15.25], [-8.43, 2.81, 15.25], [0.0, 2.81, 15.25], [-2.81, 5.62, 15.25], [-8.43, 8.43, 15.25], [-9.85, 4.23, 16.67], [-1.4, 7.02, 16.67], [-4.23, 4.23, 16.67], [-1.4, 1.4, 16.67], [-8.43, 2.81, 18.06], [-8.43, 8.43, 18.06], [-1.4, 9.85, 19.46], [-4.23, 7.02, 19.46], [-1.4, 4.23, 19.46], [-9.85, 7.02, 19.46], [0.0, 8.43, 20.88], [-8.43, 5.62, 20.88], [-8.43, 2.81, 20.88], [0.0, 2.81, 20.88], [-2.81, 5.62, 20.88], [-8.43, 8.43, 20.88], [-9.85, 4.23, 22.29], [-1.4, 7.02, 22.29], [-4.23, 4.23, 22.29], [-1.4, 1.4, 22.29], [-8.39, 2.85, 23.67], [-8.47, 8.38, 23.68], [-1.29, 9.56, 25.0], [-4.16, 6.99, 25.26], [-1.32, 4.29, 25.08], [-9.8, 6.89, 25.0], [-0.33, 7.8, 26.56], [-9.86, 6.16, 27.26], [-8.5, 2.85, 26.5], [-0.01, 2.74, 26.29], [-2.24, 5.85, 26.7], [-8.51, 8.35, 26.55], [-10.07, 3.99, 28.2], [-2.8, 8.14, 29.25], [-4.72, 4.42, 27.46], [-1.33, 1.12, 27.49], [-10.22, 8.08, 28.75], [-2.82, 8.44, 7.11], [-7.0, 4.24, 8.25], [-9.87, 1.38, 8.25], [-7.01, 9.86, 8.23], [-4.24, 1.38, 8.23], [-5.61, 2.76, 9.65], [-2.86, 0.01, 9.65], [-2.81, 8.43, 9.7], [-5.63, 8.48, 9.65], [-8.39, 11.23, 9.65], [-2.81, 2.81, 9.56], [-4.23, 9.85, 11.09], [-7.02, 1.39, 11.08], [-9.84, 9.83, 11.02], [-7.03, 7.03, 11.02], [-2.81, 8.43, 12.44], [-2.81, 2.81, 12.44], [-7.02, 4.23, 13.84], [-9.85, 1.4, 13.84], [-7.02, 9.85, 13.84], [-4.23, 1.4, 13.84], [-5.62, 2.81, 15.25], [-2.81, 0.0, 15.25], [-2.81, 8.43, 15.25], [-5.62, 8.43, 15.25], [-8.43, 0.0, 15.25], [-2.81, 2.81, 15.25], [-4.23, 9.85, 16.67], [-7.02, 1.4, 16.67], [-9.85, 9.85, 16.67], [-7.02, 7.02, 16.67], [-2.81, 8.43, 18.06], [-2.81, 2.81, 18.06], [-7.02, 4.23, 19.46], [-9.85, 1.4, 19.46], [-7.02, 9.85, 19.46], [-4.23, 1.4, 19.46], [-5.62, 2.81, 20.88], [-2.81, 0.0, 20.88], [-2.81, 8.43, 20.88], [-5.62, 8.43, 20.88], [-8.43, 0.0, 20.88], [-2.81, 2.81, 20.88], [-4.23, 9.85, 22.29], [-7.02, 1.4, 22.29], [-9.85, 9.85, 22.29], [-7.02, 7.02, 22.29], [-2.89, 8.34, 23.72], [-2.69, 2.95, 23.66], [-7.14, 4.25, 25.11], [-9.77, 1.41, 24.98], [-7.06, 9.74, 24.99], [-4.19, 1.56, 24.84], [-5.74, 2.62, 26.24], [-2.68, 0.04, 25.84], [-2.84, 8.53, 26.61], [-5.61, 8.53, 26.38], [-8.29, 0.03, 26.26], [-2.82, 2.92, 26.48], [-4.39, 10.46, 27.28], [-7.04, 1.29, 27.96], [-10.08, 10.11, 27.43], [-6.72, 8.05, 28.58], [-2.76, 4.31, 28.79], [-6.59, 0.63, 43.29], [-8.46, 10.0, 41.3], [-6.59, 0.63, 39.36], [-8.46, 10.0, 37.46], [-6.59, 0.63, 35.58], [-8.49, 9.99, 33.62], [-6.55, 0.62, 31.85], [-8.42, 10.12, 29.71], [-6.59, 4.38, 43.29], [-8.46, 2.5, 41.3], [-6.59, 4.38, 39.36], [-8.46, 2.5, 37.46], [-6.59, 4.38, 35.58], [-8.48, 2.51, 33.67], [-6.53, 4.41, 31.69], [-8.47, 2.53, 30.04], [-6.59, 8.12, 43.29], [-8.46, 6.25, 41.3], [-6.59, 8.12, 39.36], [-8.46, 6.25, 37.46], [-6.59, 8.12, 35.58], [-8.48, 6.25, 33.65], [-6.64, 8.06, 31.8], [-8.48, 6.15, 29.71], [-2.84, 0.63, 43.29], [-4.71, 10.0, 41.3], [-2.84, 0.63, 39.36], [-4.71, 10.0, 37.46], [-2.84, 0.63, 35.58], [-4.71, 9.98, 33.68], [-2.82, 0.6, 31.68], [-4.8, 9.93, 29.91], [-2.84, 4.38, 43.29], [-4.71, 2.5, 41.3], [-2.84, 4.38, 39.36], [-4.71, 2.5, 37.46], [-2.84, 4.38, 35.58], [-4.69, 2.52, 33.61], [-2.82, 4.44, 31.56], [-4.81, 2.42, 29.57], [-2.84, 8.12, 43.29], [-4.71, 6.25, 41.3], [-2.84, 8.12, 39.36], [-4.71, 6.25, 37.46], [-2.84, 8.12, 35.58], [-4.7, 6.25, 33.65], [-2.76, 8.09, 31.85], [-4.75, 6.2, 29.62], [-10.34, 0.63, 43.29], [-0.97, 10.0, 41.3], [-10.33, 0.63, 39.36], [-0.96, 10.0, 37.46], [-10.34, 0.63, 35.58], [-0.96, 10.0, 33.67], [-10.4, 0.58, 31.69], [-0.9, 10.15, 29.4], [-10.34, 4.38, 43.29], [-0.97, 2.5, 41.3], [-10.33, 4.38, 39.36], [-0.96, 2.5, 37.46], [-10.34, 4.38, 35.58], [-0.98, 2.51, 33.65], [-10.42, 4.47, 31.84], [-0.93, 2.58, 29.76], [-10.34, 8.12, 43.29], [-0.97, 6.25, 41.3], [-10.33, 8.12, 39.36], [-0.96, 6.25, 37.46], [-10.34, 8.12, 35.58], [-0.97, 6.26, 33.71], [-10.39, 8.14, 31.53], [-0.85, 6.19, 29.29]], "relaxed_positions_A": [[-8.44, 2.81, 7.11], [-1.38, 9.87, 8.25], [-4.25, 7.0, 8.25], [-1.38, 4.24, 8.23], [-9.86, 7.0, 8.23], [-11.23, 8.38, 9.65], [-8.48, 5.63, 9.65], [-8.44, 2.81, 9.7], [-0.01, 2.86, 9.65], [-2.77, 5.61, 9.65], [-8.43, 8.43, 9.56], [-9.85, 4.22, 11.09], [-1.4, 7.01, 11.08], [-4.22, 4.21, 11.02], [-1.41, 1.41, 11.02], [-8.43, 2.81, 12.44], [-8.43, 8.43, 12.44], [-1.4, 9.85, 13.84], [-4.23, 7.02, 13.84], [-1.4, 4.23, 13.84], [-9.85, 7.02, 13.84], [0.0, 8.43, 15.25], [-8.43, 5.62, 15.25], [-8.43, 2.81, 15.25], [0.0, 2.81, 15.25], [-2.81, 5.62, 15.25], [-8.43, 8.43, 15.25], [-9.85, 4.23, 16.67], [-1.4, 7.02, 16.67], [-4.23, 4.23, 16.67], [-1.4, 1.4, 16.67], [-8.43, 2.81, 18.06], [-8.43, 8.43, 18.06], [-1.4, 9.85, 19.46], [-4.23, 7.02, 19.46], [-1.4, 4.23, 19.46], [-9.85, 7.02, 19.46], [0.0, 8.43, 20.88], [-8.43, 5.62, 20.88], [-8.43, 2.81, 20.88], [0.0, 2.81, 20.88], [-2.81, 5.62, 20.88], [-8.43, 8.43, 20.88], [-9.85, 4.23, 22.29], [-1.4, 7.02, 22.29], [-4.23, 4.23, 22.29], [-1.4, 1.4, 22.29], [-8.4, 2.85, 23.68], [-8.5, 8.37, 23.71], [-1.28, 9.54, 25.03], [-4.18, 6.96, 25.23], [-1.34, 4.28, 25.12], [-9.81, 6.89, 25.05], [-0.33, 7.7, 26.6], [-9.78, 6.14, 27.34], [-8.5, 2.81, 26.57], [-0.03, 2.69, 26.28], [-2.19, 5.84, 26.76], [-8.48, 8.34, 26.6], [-10.1, 3.97, 28.28], [-2.78, 8.17, 29.23], [-4.78, 4.43, 27.5], [-1.32, 1.12, 27.53], [-10.23, 8.06, 28.78], [-2.82, 8.44, 7.11], [-7.0, 4.24, 8.25], [-9.87, 1.38, 8.25], [-7.01, 9.86, 8.23], [-4.24, 1.38, 8.23], [-5.61, 2.76, 9.65], [-2.86, 0.01, 9.65], [-2.81, 8.43, 9.7], [-5.63, 8.48, 9.65], [-8.39, 11.23, 9.65], [-2.81, 2.81, 9.56], [-4.23, 9.85, 11.09], [-7.02, 1.39, 11.08], [-9.84, 9.83, 11.02], [-7.03, 7.03, 11.02], [-2.81, 8.43, 12.44], [-2.81, 2.81, 12.44], [-7.02, 4.23, 13.84], [-9.85, 1.4, 13.84], [-7.02, 9.85, 13.84], [-4.23, 1.4, 13.84], [-5.62, 2.81, 15.25], [-2.81, 0.0, 15.25], [-2.81, 8.43, 15.25], [-5.62, 8.43, 15.25], [-8.43, 0.0, 15.25], [-2.81, 2.81, 15.25], [-4.23, 9.85, 16.67], [-7.02, 1.4, 16.67], [-9.85, 9.85, 16.67], [-7.02, 7.02, 16.67], [-2.81, 8.43, 18.06], [-2.81, 2.81, 18.06], [-7.02, 4.23, 19.46], [-9.85, 1.4, 19.46], [-7.02, 9.85, 19.46], [-4.23, 1.4, 19.46], [-5.62, 2.81, 20.88], [-2.81, 0.0, 20.88], [-2.81, 8.43, 20.88], [-5.62, 8.43, 20.88], [-8.43, 0.0, 20.88], [-2.81, 2.81, 20.88], [-4.23, 9.85, 22.29], [-7.02, 1.4, 22.29], [-9.85, 9.85, 22.29], [-7.02, 7.02, 22.29], [-2.88, 8.34, 23.72], [-2.71, 2.95, 23.67], [-7.17, 4.23, 25.16], [-9.75, 1.39, 25.01], [-7.05, 9.73, 24.98], [-4.17, 1.54, 24.88], [-5.73, 2.62, 26.27], [-2.67, 0.0, 25.9], [-2.83, 8.46, 26.62], [-5.61, 8.5, 26.37], [-8.26, 0.01, 26.28], [-2.82, 2.91, 26.56], [-4.41, 10.39, 27.25], [-7.01, 1.25, 28.02], [-10.02, 10.13, 27.48], [-6.69, 8.07, 28.66], [-2.77, 4.29, 28.82], [-6.58, 0.64, 43.12], [-8.46, 10.01, 41.14], [-6.58, 0.64, 39.2], [-8.46, 10.01, 37.29], [-6.58, 0.64, 35.42], [-8.48, 10.0, 33.55], [-6.56, 0.65, 31.81], [-8.4, 10.11, 29.75], [-6.58, 4.39, 43.12], [-8.46, 2.51, 41.14], [-6.58, 4.39, 39.2], [-8.46, 2.51, 37.29], [-6.58, 4.39, 35.42], [-8.47, 2.51, 33.61], [-6.55, 4.4, 31.69], [-8.47, 2.51, 30.03], [-6.58, 8.14, 43.12], [-8.46, 6.26, 41.14], [-6.58, 8.14, 39.2], [-8.46, 6.26, 37.29], [-6.58, 8.14, 35.42], [-8.48, 6.26, 33.56], [-6.62, 8.08, 31.76], [-8.46, 6.15, 29.76], [-2.84, 0.64, 43.12], [-4.71, 10.01, 41.14], [-2.84, 0.64, 39.2], [-4.71, 10.01, 37.29], [-2.84, 0.64, 35.42], [-4.72, 10.0, 33.61], [-2.8, 0.6, 31.67], [-4.73, 9.94, 29.91], [-2.84, 4.39, 43.12], [-4.71, 2.51, 41.14], [-2.84, 4.39, 39.2], [-4.71, 2.51, 37.29], [-2.84, 4.39, 35.42], [-4.68, 2.53, 33.54], [-2.8, 4.48, 31.57], [-4.79, 2.5, 29.61], [-2.84, 8.14, 43.12], [-4.71, 6.26, 41.14], [-2.84, 8.14, 39.2], [-4.71, 6.26, 37.29], [-2.84, 8.14, 35.42], [-4.71, 6.27, 33.56], [-2.75, 8.1, 31.83], [-4.71, 6.2, 29.66], [-10.33, 0.64, 43.12], [-0.96, 10.01, 41.14], [-10.33, 0.64, 39.2], [-0.96, 10.01, 37.29], [-10.33, 0.64, 35.42], [-0.95, 10.02, 33.61], [-10.4, 0.6, 31.7], [-0.82, 10.16, 29.42], [-10.33, 4.39, 43.12], [-0.96, 2.51, 41.14], [-10.33, 4.39, 39.2], [-0.96, 2.51, 37.29], [-10.33, 4.39, 35.42], [-0.96, 2.52, 33.61], [-10.38, 4.43, 31.82], [-0.98, 2.58, 29.8], [-10.33, 8.14, 43.12], [-0.96, 6.26, 41.14], [-10.33, 8.14, 39.2], [-0.96, 6.26, 37.29], [-10.33, 8.14, 35.42], [-0.95, 6.24, 33.63], [-10.41, 8.13, 31.51], [-0.85, 6.2, 29.27]], "largest_force_eV_per_A": 0.047}, "notes_on_the_results": {"warnings": ["Cu₃NbSe₄'s bare levels, and so the dipole, are those of its partly filled plane, and may be far from a real surface's. So may the line-up, where the crystals hardly bond.", "The joined cell has rearranged, moving an atom of Se in Cu₃NbSe₄ by 2.2 Å, and another search could end elsewhere.", "The crystals have begun to react or mix, and the values include that. These atoms have lost at least half of their shortest bonds to their own crystal, and are bonded to the other: 3 Cu of Cu₃NbSe₄ (from Se to Er), 1 Se of Cu₃NbSe₄ (from Cu to Mg) and 1 Se of Cu₃NbSe₄ (from Cu to Er).", "Alone, the slab of Cu₃NbSe₄ has rearranged, moving an atom of Cu by 3.5 Å. Its bare levels are that slab's, and the work is measured against it."]}, "run_times": ["structure search with the learned potential PET-MAD and D3 (200 atoms): 493 s on 16 vCPUs (AMD EPYC).", "r²SCAN+rVV10 potentials and edges of a bulk crystal in our DFT code (8 atoms): 6 s on 16 vCPUs (AMD EPYC).", "HSE06 band edges of a bulk crystal in our DFT code (8 atoms): 23 s on 16 vCPUs (AMD EPYC).", "r²SCAN+rVV10 relaxation of a slab in our DFT code, 5 runs (72 to 200 atoms): 69 to 1,819 s each on 16 vCPUs (Intel Xeon).", "r²SCAN+rVV10 single point of a slab in our DFT code, 2 runs (200 atoms): 898 to 972 s each on 60 vCPUs (Intel Xeon).", "r²SCAN+rVV10 single point of a slab in our DFT code, 3 runs (72 to 128 atoms): 95 to 593 s each on 16 vCPUs (Intel Xeon)."]}